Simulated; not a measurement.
{"material": "I4/mcm Ta₂Ni(101) on I-42d CuInTe₂(103)", "family": "metals on semiconductors and insulators", "design": {"substrate": "CuInTe2", "film": "Ta2Ni", "fit": 1}, "method": "One abrupt interface between two stoichiometric slabs in vacuum, at 0 K, with the film strained to the substrate. Indices are on the axes of each space group's standard setting. Each crystal was relaxed beforehand in r²SCAN+rVV10 in VASP. The learned potential PET-MAD ranked its faces and endings, and with D3 chose the arrangement, and but for magnetic metals and some other magnets set the film's thinning and inner displacements and each slab's far face, which DFT holds as they are. r²SCAN+rVV10 in our DFT code (PAW, 480 eV, dipole correction) relaxed up to 6 Å on each side of the interface, and the same atoms of each slab alone, for up to three pairs of endings. The values are those of the pair with the highest work of separation less the cost of its two cuts, which is the potential's less what the bare slabs gain in DFT. Band edges are those of the unstrained bulk crystals in HSE06, plus any spin–orbit shift from r²SCAN in VASP, lined up by the atoms' potentials in each slab's middle, and followed to the interface along any field there.", "check_against_measurements": {"summary": "The barriers were compared with published measurements on 249 pairs, whatever face was measured and with a pair's two barriers related by its measured gap, and were 0.45 eV off for electrons and 0.53 for holes (root mean square), with the largest misses on wide gaps. Their differences between two substrates under one metal beat predicting none, though for electrons only narrowly without the gaps of over 5 eV, but those between two metals on one substrate didn't: they were 0.44 eV off against 0.38, though 70% of those measured at 0.2 eV or more had the right sign. The works were compared with those of 62 pairs, mostly from liquid drops on ceramics or glass and then raised by 28% (the median by which the solid metals' calculated surface energies exceed their liquids' measured surface tensions), and were 0.76 J/m² too high on average, most of all on nitrides, SiC and diamond, and their differences were worse than predicting none (1.04 against 0.54 J/m²). The dipole is unchecked. Where two metals' barriers were calculated to differ by 0.65 eV or more, the measured difference was typically a third of that, so a ranking of metals is the calculation's, and may not hold in real contacts. The 25 electron barriers that were calculated at 0.6 eV or less, with 1.5 eV or more for holes, were 0.5 eV too low on average. About a fifth of the library was added after this comparison: most of its magnets, ordered alloys and semimetals, every crystal of over 24 atoms, and those with Pr, Nd or a noble gas. Eleven electron barriers with those metals, seven of them Cr's, were then 0.77 eV off, or 0.43 without Cr on BN, which was 2.2 eV too low. Three more were stopped unfinished.", "properties": {"electron barrier": {"bar": "missed, with an error in a change of substrate of 0.63 eV, against a bar of 0.40 and 1.31 for predicting no change", "least_change_taken_as_resolved": "0.65 eV"}, "hole barrier": {"bar": "missed, with an error in a change of substrate of 0.80 eV, against a bar of 0.40 and 1.71 for predicting no change", "least_change_taken_as_resolved": "0.8 eV"}}, "failed": {"a barrier's change between two metals on one substrate": "an error of 0.44 eV, against a bar of 0.40 and 0.38 for predicting no change", "work of separation": "an error in a change of 1.04 J/m², against a bar of 0.45 and 0.54 for predicting no change"}}, "known_limit": "Against measurements of liquid metals on crystals with a gap, this method's works of separation did worse than predicting no change. They are those of ideal, clean faces, and can be many times the measured ones, above all on diamond, SiC and nitrides. Our DFT code often warns that a k-mesh, which is shifted off Γ, lacks the crystal's symmetry. For 107 bulk crystals with that warning, the HSE06 gaps were within 0.1 eV of VASP's. Its effect on the slabs is untested.", "warnings": ["Nothing tests how far the two crystals would react in time, or whether this interface could be grown. Other faces, endings or oxygen contents can give very different values."], "caution": "Some of these results are doubtful; see the notes after them.", "substrate": {"formula": "CuInTe2", "space_group": "I-42d", "lattice_lengths_A": [6.209, 6.209, 12.407], "face": "(103)", "cells_in_the_ending": 1, "outer_planes_before_relaxing": "Cu, Te at 0.4 Å, Cu at 0.9 Å, Te at 1.4 Å", "on_the_relaxed_bare_face": "each element's outermost atom lies at a depth of 0.0 Å for Te, 1.2 Å for Cu and 2.0 Å for In", "hse06_gap_eV": 0.83, "r2scan_rvv10_gap_without_spin_orbit_coupling_eV": 0.46, "spin_orbit_coupling_included": true, "bare_ionisation_energy_eV": 5.34, "bare_electron_affinity_eV": 4.51}, "film": {"formula": "Ta2Ni", "space_group": "I4/mcm", "lattice_lengths_A": [6.167, 6.167, 4.831], "face": "(101)", "cells_in_the_ending": 1, "outer_planes_before_relaxing": "Ta, Ni at 0.3 Å, Ta at 0.7 Å, Ta at 1.9 Å", "on_the_relaxed_bare_face": "each element's outermost atom lies at a depth of 0.0 Å for Ta and 0.2 Å for Ni", "note": "The lattice lengths are the unstrained crystal's, and the bare levels the strained film's.", "bare_work_function_eV": 4.48}, "fit": "3 cells of Ta₂Ni(101) on 1 of CuInTe₂(103), with [010] along [010], in 69.5 Å² and 119 atoms; the film is strained by +0.7% and −4.8% in the plane and +1.7% along its normal", "values": {"electron_barrier_eV": 0.51, "hole_barrier_eV": 0.32, "work_of_separation_J_per_m2": 2.55, "shortest_distance_across_A": 2.33, "interface_dipole_eV": -0.54}, "standard_errors": {"work_of_separation_J_per_m2": 0.02, "electron_barrier_eV": 0.12, "hole_barrier_eV": 0.12, "interface_dipole_eV": 0.16, "shortest_distance_across_A": 0.06}, "definitions": {"electron_barrier_eV": "The substrate's conduction edge less the Fermi level.", "hole_barrier_eV": "The Fermi level less the substrate's valence edge.", "work_of_separation_J_per_m2": "The energy to part the interface into two relaxed slabs, with the film still strained.", "shortest_distance_across_A": "The shortest distance between an atom of the substrate and one of the film.", "interface_dipole_eV": "How far joining raises the film's levels against the substrate's, from where a common vacuum level puts them.", "standard_errors": "Rough allowances for tied endings, a field in a slab, charge in r²SCAN's bands or a semimetal's gap on the k-mesh. They aren't statistical, and leave out the method's own error."}, "search": ["the learned potential PET-MAD, with D3's dispersion, relaxed 120 placings of 6 pairs of endings, and has a work of separation of 2.62 J/m² for this one", "CuInTe₂ ends, before relaxing and in one cell of its face, in Cu, Te at 0.4 Å, Cu at 0.9 Å, Te at 1.4 Å", "Ta₂Ni ends, before relaxing and in one cell of its face, in Ta, Ni at 0.3 Å, Ta at 0.7 Å, Ta at 1.9 Å"], "other_endings": ["in the same DFT with CuInTe₂ ending in Te, In at 0.3 Å, Te at 0.7 Å, In at 1.2 Å, which ranks 0.05 J/m² behind: electron barrier 0.28 eV, hole barrier 0.56 eV, dipole −0.23 eV and work of separation 2.51 J/m², with a bare ionisation energy of 5.27 eV for CuInTe₂ and Ni–In nearest across (its joined cell's furthest atom, of In, moved 1.48 Å; less sure, for a rearranged joined cell and the start of a reaction or of mixing)", "in the same DFT with Ta₂Ni ending in Ni, Ta at 0.3 Å, Ta at 1.6 Å, Ni at 1.9 Å, which ranks 0.27 J/m² behind: electron barrier 0.67 eV, hole barrier 0.16 eV, dipole −1.20 eV and work of separation 2.64 J/m², with a bare work function of 3.98 eV for Ta₂Ni and Ni–Te nearest across (its joined cell's furthest atom, of Cu, moved 1.89 Å; less sure, for charge in r²SCAN's own bands, a rearranged joined cell and a rearranged bare slab)", "another pair of endings ties with the first, in this ranking or in the potential's alone, so its values could have come first"], "bonding": "shortest distance across 2.33 Å (Ni–Cu, the film's atom first); contacts within 1.17 times their covalent radii and 0.7 Å of both atoms' shortest: Ni–Cu 2.9 per nm² at 2.33–2.45 Å, Ni–Te 1.4 per nm² at 2.50 Å, Ni–In 2.9 per nm² at 2.64–2.79 Å, Ta–Cu 5.8 per nm² at 2.66–2.92 Å, Ta–Te 13.0 per nm² at 2.81–3.18 Å, Ta–In 8.6 per nm² at 2.91–3.17 Å", "structure": {"cell_A": [[6.209, 0.0, 0.0], [-3.104, 11.19, 0.0], [0.0, 0.0, 50.4]], "symbols": "Te In Te In Te Cu Te Cu Te In Te In Te Cu Te Cu Te In Te In Te Cu Te Cu Te In Te In Te Cu Te Cu Te In Te In Te Cu Te Cu Te In Te In Te Cu Te Cu Te In Te In Te Cu Te Cu Ta Ni Ta Ta Ni Ta Ta Ni Ta Ta Ni Ta Ta Ni Ta Ta Ni Ta Ta Ni Ta Ta Ni Ta Ta Ni Ta Ta Ni Ta Ta Ni Ta Ta Ni Ta Ta Ni Ta Ta Ni Ta Ta Ni Ta Ta Ni Ta Ta Ni Ta Ta Ni Ta Ta Ni Ta Ta Ni Ta Ta Ni Ta", "substrate_atoms": 56, "positions_from_the_learned_potential_A": [[-1.68, 6.76, 7.13], [-0.53, 4.66, 8.23], [4.44, 2.16, 7.93], [5.79, 0.13, 9.23], [1.5, 8.89, 8.78], [3.19, 6.91, 9.3], [1.76, 4.77, 9.85], [3.21, 2.63, 10.17], [1.69, 0.63, 10.91], [0.01, 9.36, 11.12], [-1.79, 7.27, 11.57], [0.02, 5.16, 12.02], [4.66, 2.84, 12.31], [-0.0, 0.85, 12.87], [1.76, 9.88, 13.3], [3.1, 7.73, 13.73], [1.55, 5.76, 14.27], [3.1, 3.43, 14.59], [1.34, 1.28, 15.02], [-0.0, 10.32, 15.45], [-1.55, 7.99, 15.76], [-0.0, 6.01, 16.31], [4.87, 3.86, 16.74], [-0.0, 1.71, 17.17], [1.55, 10.93, 17.72], [3.1, 8.6, 18.03], [1.34, 6.45, 18.46], [3.1, 4.29, 18.89], [1.55, 1.97, 19.2], [-0.0, 11.18, 19.75], [-1.34, 9.03, 20.18], [-0.0, 6.88, 20.61], [4.66, 4.9, 21.16], [-0.0, 2.57, 21.47], [4.44, 0.42, 21.9], [3.1, 9.46, 22.33], [1.55, 7.13, 22.64], [3.1, 5.16, 23.19], [1.76, 3.01, 23.62], [3.1, 0.86, 24.05], [-1.55, 10.07, 24.6], [-0.0, 7.74, 24.91], [4.44, 5.59, 25.34], [-0.18, 3.29, 25.63], [4.54, 1.04, 26.29], [2.95, 10.19, 26.59], [1.56, 8.15, 27.25], [2.95, 6.1, 27.35], [1.77, 3.87, 27.54], [3.16, 1.75, 28.84], [-1.37, 10.37, 28.39], [0.21, 8.74, 30.24], [-1.57, 6.07, 29.27], [0.54, 4.38, 29.58], [-0.15, 1.78, 30.21], [2.68, 9.47, 29.5], [1.84, 4.34, 43.27], [3.89, 2.86, 43.11], [-1.29, 5.13, 42.65], [2.96, 6.57, 41.5], [3.94, 1.4, 41.15], [2.96, 3.67, 40.84], [-1.28, 5.12, 39.59], [3.96, 7.42, 39.25], [4.95, 2.25, 38.89], [2.97, 3.69, 37.67], [3.95, 5.98, 37.33], [-0.14, 4.55, 36.99], [4.93, 2.25, 35.75], [3.96, 4.53, 35.43], [-1.25, 6.85, 35.09], [-0.16, 4.54, 33.83], [3.91, 3.08, 33.46], [2.99, 5.41, 33.28], [-1.15, 6.78, 32.08], [3.84, 1.67, 31.38], [4.66, 4.11, 31.3], [-1.26, 8.07, 43.27], [0.79, 6.59, 43.11], [1.81, 8.86, 42.65], [-0.15, 10.3, 41.5], [0.83, 5.13, 41.15], [-0.14, 7.4, 40.84], [1.82, 8.85, 39.59], [0.86, 11.15, 39.25], [1.84, 5.98, 38.89], [-0.14, 7.42, 37.67], [0.84, 9.71, 37.33], [2.96, 8.28, 36.99], [1.83, 5.99, 35.78], [0.88, 8.29, 35.41], [1.83, 10.58, 35.03], [2.97, 8.27, 33.75], [0.9, 6.87, 33.47], [-0.14, 9.17, 33.22], [1.84, 10.53, 31.97], [0.91, 5.38, 31.62], [2.51, 7.08, 30.99], [4.95, 0.61, 43.27], [-2.32, 10.32, 43.11], [1.81, 1.4, 42.65], [-0.15, 2.84, 41.5], [-2.27, 8.86, 41.15], [2.96, 11.13, 40.84], [1.82, 1.39, 39.59], [0.86, 3.69, 39.25], [-1.26, 9.71, 38.89], [2.97, 11.15, 37.67], [0.84, 2.25, 37.33], [2.96, 0.82, 36.99], [-1.27, 9.72, 35.76], [0.86, 0.81, 35.39], [1.82, 3.09, 35.06], [2.94, 0.82, 33.75], [-2.27, 10.57, 33.43], [-0.17, 1.68, 33.17], [1.8, 3.13, 31.94], [-2.26, 9.05, 31.53], [1.89, 0.06, 31.16]], "relaxed_positions_A": [[-1.68, 6.76, 7.13], [-0.53, 4.66, 8.23], [4.44, 2.16, 7.93], [5.79, 0.13, 9.23], [1.5, 8.89, 8.78], [3.19, 6.91, 9.3], [1.76, 4.77, 9.85], [3.21, 2.63, 10.17], [1.69, 0.63, 10.91], [0.01, 9.36, 11.12], [-1.79, 7.27, 11.57], [0.02, 5.16, 12.02], [4.66, 2.84, 12.31], [0.0, 0.85, 12.87], [1.76, 9.88, 13.3], [3.1, 7.73, 13.73], [1.55, 5.76, 14.27], [3.1, 3.43, 14.59], [1.34, 1.28, 15.02], [0.0, 10.32, 15.45], [-1.55, 7.99, 15.76], [0.0, 6.01, 16.31], [4.87, 3.86, 16.74], [0.0, 1.71, 17.17], [1.55, 10.93, 17.72], [3.1, 8.6, 18.03], [1.34, 6.45, 18.46], [3.1, 4.29, 18.89], [1.55, 1.97, 19.2], [0.0, 11.18, 19.75], [-1.34, 9.03, 20.18], [0.0, 6.88, 20.61], [4.66, 4.9, 21.16], [0.0, 2.57, 21.47], [4.44, 0.42, 21.9], [3.1, 9.46, 22.33], [1.55, 7.13, 22.64], [3.1, 5.16, 23.19], [1.76, 3.01, 23.62], [3.1, 0.86, 24.05], [-1.55, 10.07, 24.6], [0.0, 7.74, 24.91], [4.44, 5.59, 25.34], [-0.2, 3.27, 25.61], [4.52, 1.06, 26.33], [2.98, 10.23, 26.67], [1.58, 8.17, 27.27], [2.95, 6.12, 27.31], [1.7, 3.94, 27.53], [3.14, 1.93, 28.92], [-1.27, 10.46, 28.38], [0.21, 8.75, 30.24], [-1.64, 6.04, 29.28], [0.44, 4.32, 29.6], [-0.15, 1.73, 30.22], [2.73, 9.51, 29.49], [1.85, 4.28, 43.33], [3.89, 2.8, 43.17], [-1.29, 5.07, 42.71], [2.96, 6.51, 41.56], [3.94, 1.34, 41.21], [2.96, 3.61, 40.9], [-1.28, 5.06, 39.65], [3.97, 7.36, 39.3], [4.95, 2.19, 38.95], [2.97, 3.63, 37.73], [3.95, 5.92, 37.38], [-0.14, 4.48, 37.04], [4.93, 2.21, 35.8], [3.98, 4.5, 35.46], [-1.24, 6.84, 35.1], [-0.16, 4.53, 33.83], [3.92, 3.06, 33.51], [2.99, 5.39, 33.3], [-1.16, 6.78, 32.07], [3.88, 1.66, 31.44], [4.63, 4.09, 31.32], [-1.26, 8.01, 43.33], [0.79, 6.53, 43.17], [1.81, 8.8, 42.71], [-0.14, 10.24, 41.56], [0.83, 5.07, 41.21], [-0.14, 7.34, 40.9], [1.83, 8.79, 39.65], [0.86, 11.09, 39.3], [1.84, 5.92, 38.95], [-0.13, 7.36, 37.73], [0.84, 9.65, 37.38], [2.96, 8.21, 37.04], [1.84, 5.96, 35.82], [0.88, 8.26, 35.45], [1.83, 10.56, 35.06], [2.97, 8.26, 33.77], [0.9, 6.85, 33.49], [-0.15, 9.16, 33.24], [1.87, 10.52, 32.0], [0.92, 5.38, 31.63], [2.47, 7.12, 31.05], [4.95, 0.55, 43.33], [-2.32, 10.26, 43.17], [1.81, 1.34, 42.71], [-0.14, 2.78, 41.56], [-2.27, 8.8, 41.21], [2.96, 11.07, 40.9], [1.83, 1.33, 39.65], [0.86, 3.63, 39.3], [-1.26, 9.65, 38.95], [2.97, 11.09, 37.73], [0.84, 2.19, 37.38], [2.96, 0.75, 37.04], [-1.28, 9.69, 35.81], [0.86, 0.78, 35.43], [1.82, 3.08, 35.09], [2.95, 0.8, 33.76], [-2.27, 10.56, 33.49], [-0.16, 1.68, 33.19], [1.8, 3.13, 31.9], [-2.23, 9.07, 31.56], [1.91, 0.06, 31.17]], "largest_force_eV_per_A": 0.029}, "notes_on_the_results": {"warnings": ["The joined cell has rearranged, moving an atom of Cu in CuInTe₂ by 2.3 Å, and another search could end elsewhere.", "Alone, the slab of CuInTe₂ has rearranged, moving an atom of Cu by 2.7 Å. Its bare levels are that slab's, and the work is measured against it."]}, "run_times": ["structure search with the learned potential PET-MAD and D3 (119 atoms): 391 s on 16 vCPUs (AMD EPYC).", "r²SCAN+rVV10 potentials and edges of a bulk crystal in our DFT code (8 atoms): 7 s on 16 vCPUs (AMD EPYC).", "HSE06 band edges of a bulk crystal in our DFT code (8 atoms): 14 s on 16 vCPUs (AMD EPYC).", "r²SCAN+rVV10 relaxation of a slab in our DFT code, 7 runs (56 to 119 atoms): 118 to 906 s each on 16 vCPUs (AMD EPYC, Intel Xeon).", "r²SCAN+rVV10 single point of a slab in our DFT code, 3 runs (119 atoms): 299 to 500 s each on 60 vCPUs (Intel Xeon).", "r²SCAN+rVV10 single point of a slab in our DFT code, 4 runs (56 to 63 atoms): 161 to 238 s each on 16 vCPUs (Intel Xeon)."]}